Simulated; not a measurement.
{"formula": "RaIr2O6", "space_group": "P-31m", "property": "effective masses", "method": {"name": "r²SCAN without spin–orbit coupling or phonons, as the bare bands' conductivity masses, averaged over each edge's carriers at 300 K", "program": "The DFT code and BoltzTraP2 26.3.1"}, "notes": ["A carrier's mass is the harmonic mean over directions.", "The distance to the next band is the least at one k-point, among the states within 0.1 eV of the edge.", "The moments are held in their order, which a real crystal may have lost at 300 K. Another order, even of nearly the same energy, can halve or double a heavy mass.", "Coordinates of k are in the reciprocal axes of the conventional cell.", "The remaining notes are on the crystal's structure and ground state.", "Nearly all the compounds of Ra from which the hull is built are copies of like elements' compounds, so a missing competing phase is likelier than usual.", "With spin–orbit coupling a gap in r²SCAN is usually too narrow, so it needn't be nearer the real one than the gap without.", "r²SCAN can choose the wrong magnetic order, or give one to a crystal that really has none."], "caution": "Some of these results are doubtful; see the notes after them.", "values": {"electron_mass_mₑ": 0.99, "electron_masses_by_direction_mₑ": {"in the ab plane": 0.73, "along c": 3.4}, "electron_density_of_states_mass_mₑ": 1.7, "effective_density_of_conduction_states_at_300_K_per_cm3": 5.7e+19, "conduction_bottom_at": "near k = (0, 0, 0.24)", "distance_to_the_next_conduction_band_of_its_spin_eV": 0.0, "hole_mass_mₑ": 4.9, "hole_masses_by_direction_mₑ": {"in the ab plane": 8.3, "along c": 2.7}, "hole_density_of_states_mass_mₑ": 7.9, "effective_density_of_valence_states_at_300_K_per_cm3": 5.6e+20, "valence_top_at": "A", "distance_to_the_next_valence_band_of_its_spin_eV": 0.25}, "structure": {"cell": {"a": 5.326, "c": 5.734}, "sites": [["Ra", "1a", 0, 0, 0], ["Ir", "2d", "1/3", "2/3", 0.5], ["O", "6k", 0.3975, 0, 0.3118]], "relaxed_in": "r²SCAN", "starting_structure": "a guess, made by putting other elements into another crystal's structure, with its cell estimated from like compounds, by learned potentials and a fit to DFT's volumes"}, "ground_state": {"method": "r²SCAN", "program": "dft", "energy_above_hull_meV_per_atom": 0, "magnetic_order": "antiferromagnetic"}, "notes_on_the_results": {"notes": ["Spin–orbit coupling, which is left out, takes much of r²SCAN's gap, so the real masses may be far from these, and even several times lighter.", "HSE06 puts the valence top near k = (0.66, −0.32, 0.06), so the holes' masses may differ from these.", "The gap of these bands, 0.13 eV, is well under HSE06's, 1.44, but HSE06 can overstate the gaps of such compounds, so either may be the nearer.", "The real crystal may be a metal, without these band edges.", "The remaining notes are on the crystal's structure and ground state.", "Without a U, the gap in r²SCAN of a compound with moments on an open d shell can be several times too narrow.", "The moments vanish in a run with spin–orbit coupling, so the magnetic order that is given may exist only without it."], "on_the_method": {"known_error": "We have no test on magnets or on bands as narrow as its holes', whose masses depend strongly on the functional, and whose real carriers often hop as small polarons."}}, "run_times": {"this_property": ["r²SCAN single point with band energies, 5 runs (9 atoms, 7×7×7 k-mesh, spin-polarised): from 36 s (bands at 55 k-points) to 70 s (bands at 320 k-points) on 16 vCPUs (Intel Xeon), summing to 4.5 min.", "r²SCAN single point with band energies (9 atoms, 7×7×7 k-mesh, bands at 1 k-point, spin-polarised): 1.8 min on 4 vCPUs (Intel Xeon).", "BoltzTraP2, band interpolation and Boltzmann transport (9 atoms, 10 bands, 547 irreducible k-points): 10 s on 4 vCPUs (AMD EPYC).", "Together these used 79 vCPU-minutes."]}}